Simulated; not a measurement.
{"formula": "La3Pd4Pt2Si6", "space_group": "P4mm", "property": "Bader charges", "method": {"name": "r²SCAN, with Bader's analysis of the density", "program": "our DFT code", "known_error": "In our tests on over 100 crystals, our DFT code's and VASP's mean charges of an element differed by 0.01 e in the median, and by about 0.3 e at most, in perchlorates, where our DFT code's match a calculation with all the electrons."}, "notes": ["Sites are numbered by element in the order of the structure's list, and are given only where an element's atoms differ by 0.05 e or more.", "A Bader charge is not an oxidation state: in a salt it's usually smaller, and in an alloy it also counts how the atoms share the space.", "Our own script averages the atoms' charges, and gives any maximum of the density on a bond between two like atoms of a non-metal or metalloid to those atoms.", "Electrons between the atoms, as in an electride, count as an atom's unless the density has a maximum there.", "The values leave out spin–orbit coupling."], "structure": {"cell": {"a": 4.304, "c": 29.699}, "sites": [["La", "1a", 0, 0, 0], ["La", "1a", 0, 0, 0.3325], ["La", "1a", 0, 0, 0.6662], ["La", "1b", 0.5, 0.5, 0.1632], ["La", "1b", 0.5, 0.5, 0.4961], ["La", "1b", 0.5, 0.5, 0.8297], ["Pd", "1a", 0, 0, 0.4544], ["Pd", "1a", 0, 0, 0.7881], ["Pd", "2c", 0.5, 0, 0.2479], ["Pd", "2c", 0.5, 0, 0.5816], ["Pd", "2c", 0.5, 0, 0.9152], ["Pt", "1a", 0, 0, 0.1214], ["Pt", "1b", 0.5, 0.5, 0.0417], ["Pt", "1b", 0.5, 0.5, 0.3743], ["Pt", "1b", 0.5, 0.5, 0.7079], ["Si", "1a", 0, 0, 0.205], ["Si", "1a", 0, 0, 0.539], ["Si", "1a", 0, 0, 0.8727], ["Si", "1b", 0.5, 0.5, 0.2909], ["Si", "1b", 0.5, 0.5, 0.6245], ["Si", "1b", 0.5, 0.5, 0.9581], ["Si", "2c", 0.5, 0, 0.0816], ["Si", "2c", 0.5, 0, 0.4144], ["Si", "2c", 0.5, 0, 0.7481]], "relaxed_in": "r²SCAN", "starting_structure": "a guess, made by putting other elements into another crystal's structure, and relaxing or resizing it with learned potentials"}, "values": {"mean_charges_e": {"La": 1.61, "Pd": -0.88, "Pt": -1.89, "Si": 0.41}, "charges_of_unlike_sites_e": {"Pd1": -1.2, "Pd2": -1.19, "Pd3": -0.78, "Pd4": -0.78, "Pd5": -0.78, "Si1": 0.23, "Si2": 0.09, "Si3": 0.1, "Si4": 0.25, "Si5": 0.26, "Si6": 0.25, "Si7": 0.82, "Si8": 0.54, "Si9": 0.53}, "mean_basin_volumes_Å3": {"La": 20.4, "Pd": 19.8, "Pt": 24.3, "Si": 14.3}}, "ground_state": {"method": "r²SCAN", "program": "our DFT code", "energy_above_hull_meV_per_atom": 9, "magnetic_order": "none"}, "run_times": {"this_property": ["Our DFT code, r²SCAN single point with Bader charges (30 atoms, 162 k-points): 2.2 min on 16 vCPUs (Intel Xeon)."]}}